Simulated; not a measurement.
{"series": "Competing phases: rock-salt CaO with 4 M for Ca in 16 formula units, with its cations in a quasi-random order, stress-free", "what_changes": "M", "about": "These values are gathered from the members' own records, and the series may have further members that aren't given here. A pair of members is compared in the methods that have both. The methods disagree on it if two put it in opposite orders, each by more than any stated margin, and it's otherwise too close to tell if one is within that margin. Signs are counted likewise. A percentage is null where the mean size is within the margin. Agreement between methods doesn't show that they're right.", "quantities": [{"quantity": "its energy over the compounds into which it could split, in meV per formula unit", "methods_and_checks": ["DFT in VASP at 0 K, in small ordered cells, from structures that the learned potential PET-MAD proposed. Each functional has its own relaxations, but for HSE06, which is on the r²SCAN+rVV10 structures. For such cells it has no check against measurements. A doped cell is one arrangement in one shape of cell, either of which can decide the sign of a change."], "members": [{"member": "Ba", "note": "As the cell repeats, its added Ba atoms form endless rows of sites under 4 Å apart.", "r²SCAN+rVV10": 192.8, "PBEsol": 171.7, "LDA": 185.0, "HSE06": 184.3}, {"member": "Be", "note": "As the cell repeats, its added Be atoms form endless rows of sites under 4 Å apart.", "r²SCAN+rVV10": 306.1, "PBEsol": 286.3, "LDA": 313.6, "HSE06": 275.4}, {"member": "Mg", "r²SCAN+rVV10": 158.2, "PBEsol": 132.6, "LDA": 138.1, "HSE06": 155.8}, {"member": "Sr", "r²SCAN+rVV10": 53.6, "PBEsol": 49.9, "LDA": 54.9, "HSE06": 51.3}, {"member": "Zn", "r²SCAN+rVV10": 137.0, "PBEsol": 136.1, "LDA": 139.0, "HSE06": 159.1}], "agreement": {"margin": 1.5, "all methods": {"on_each_member's_sign": {"agree": 5, "disagree": 0}, "on_each_pair's_order": {"agree": 9, "disagree": 1}}, "PBEsol against r²SCAN+rVV10": {"on_each_member's_sign": {"agree": 5, "disagree": 0}, "on_each_pair's_order": {"agree": 9, "disagree": 1}, "mean_difference": -14.2, "mean_absolute_difference_as_percent_of_the_mean_size": 8.4, "mean_absolute_difference_in_changes_between_members_as_percent_of_their_mean_size": 11.9}, "LDA against r²SCAN+rVV10": {"on_each_member's_sign": {"agree": 5, "disagree": 0}, "on_each_pair's_order": {"agree": 9, "disagree": 0, "too_close_to_tell": 1}, "mean_difference": -3.42, "mean_absolute_difference_as_percent_of_the_mean_size": 4.6, "mean_absolute_difference_in_changes_between_members_as_percent_of_their_mean_size": 11.6}, "HSE06 against r²SCAN+rVV10": {"on_each_member's_sign": {"agree": 5, "disagree": 0}, "on_each_pair's_order": {"agree": 9, "disagree": 1}, "mean_difference": -4.36, "mean_absolute_difference_as_percent_of_the_mean_size": 7.8, "mean_absolute_difference_in_changes_between_members_as_percent_of_their_mean_size": 19.9}}}, {"quantity": "the wurtzite phase's energy over the rock-salt one's, in meV per formula unit", "methods_and_checks": ["DFT in VASP at 0 K, in small ordered cells, from structures that the learned potential PET-MAD proposed. Each functional has its own relaxations, but for HSE06, which is on the r²SCAN+rVV10 structures. Of the checks against measurements that bear on such cells, r²SCAN+rVV10 passed 1 and missed none, as the members' records say. A doped cell is one arrangement in one shape of cell, either of which can decide the sign of a change."], "members": [{"member": "Be", "note": "As the cell repeats, its added Be atoms form endless rows of sites under 4 Å apart. From some starts the learned potential relaxed the wurtzite cell into another structure, which it put about 101 meV per formula unit lower, so that cell is probably only metastable. The wurtzite cell is at the edge of what counts as that phase, since in r²SCAN+rVV10, PBEsol and the LDA its bonds or its shape have changed by more than the search itself allowed. HSE06's energy for the wurtzite cell isn't for the form that r²SCAN+rVV10 kept, but for another of that functional's relaxed forms, which HSE06 puts 4 meV per formula unit lower.", "r²SCAN+rVV10": 85.3, "PBEsol": 79.2, "LDA": 73.3, "HSE06": 96.0}, {"member": "Zn", "r²SCAN+rVV10": 150.0, "PBEsol": 90.8, "LDA": 125.4, "HSE06": 63.4}], "agreement": {"margin": 1.5, "all methods": {"on_each_member's_sign": {"agree": 2, "disagree": 0}, "on_each_pair's_order": {"agree": 0, "disagree": 1}}, "PBEsol against r²SCAN+rVV10": {"on_each_member's_sign": {"agree": 2, "disagree": 0}, "on_each_pair's_order": {"agree": 1, "disagree": 0}, "mean_difference": -32.6, "mean_absolute_difference_as_percent_of_the_mean_size": 27.8, "mean_absolute_difference_in_changes_between_members_as_percent_of_their_mean_size": 82.1}, "LDA against r²SCAN+rVV10": {"on_each_member's_sign": {"agree": 2, "disagree": 0}, "on_each_pair's_order": {"agree": 1, "disagree": 0}, "mean_difference": -18.3, "mean_absolute_difference_as_percent_of_the_mean_size": 15.6, "mean_absolute_difference_in_changes_between_members_as_percent_of_their_mean_size": 19.5}, "HSE06 against r²SCAN+rVV10": {"on_each_member's_sign": {"agree": 2, "disagree": 0}, "on_each_pair's_order": {"agree": 0, "disagree": 1}, "mean_difference": -37.9, "mean_absolute_difference_as_percent_of_the_mean_size": 41.4, "mean_absolute_difference_in_changes_between_members_as_percent_of_their_mean_size": 150.4}}}]}